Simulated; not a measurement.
{"material": "Fm-3m Rh(111) on F-43m ZnSe(111)A", "family": "metals on semiconductors and insulators", "design": {"substrate": "ZnSe", "film": "Rh", "fit": 1}, "method": "One abrupt interface between two stoichiometric slabs in vacuum, at 0 K, with the film strained to the substrate. Indices are on the axes of each space group's standard setting. Each crystal was relaxed beforehand in r²SCAN+rVV10 in VASP. The learned potential PET-MAD ranked its faces and endings, and with D3 chose the arrangement, and but for magnetic metals and some other magnets set the film's thinning and inner displacements and each slab's far face, which DFT holds as they are. r²SCAN+rVV10 in our DFT code (PAW, 480 eV, dipole correction) relaxed up to 6 Å on each side of the interface, and the same atoms of each slab alone, for up to three pairs of endings. The values are those of the pair with the highest work of separation less the cost of its two cuts, which is the potential's less what the bare slabs gain in DFT. Band edges are those of the unstrained bulk crystals in HSE06, plus any spin–orbit shift from r²SCAN in VASP, lined up by the atoms' potentials in each slab's middle, and followed to the interface along any field there.", "check_against_measurements": {"summary": "The barriers were compared with published measurements on 249 pairs, whatever face was measured and with a pair's two barriers related by its measured gap, and were 0.45 eV off for electrons and 0.53 for holes (root mean square), with the largest misses on wide gaps. Their differences between two substrates under one metal beat predicting none, though for electrons only narrowly without the gaps of over 5 eV, but those between two metals on one substrate didn't: they were 0.44 eV off against 0.38, though 70% of those measured at 0.2 eV or more had the right sign. The works were compared with those of 62 pairs, mostly from liquid drops on ceramics or glass and then raised by 28% (the median by which the solid metals' calculated surface energies exceed their liquids' measured surface tensions), and were 0.76 J/m² too high on average, most of all on nitrides, SiC and diamond, and their differences were worse than predicting none (1.04 against 0.54 J/m²). The dipole is unchecked. Where two metals' barriers were calculated to differ by 0.65 eV or more, the measured difference was typically a third of that, so a ranking of metals is the calculation's, and may not hold in real contacts. The 25 electron barriers that were calculated at 0.6 eV or less, with 1.5 eV or more for holes, were 0.5 eV too low on average. About a fifth of the library was added after this comparison: most of its magnets, ordered alloys and semimetals, every crystal of over 24 atoms, and those with Pr, Nd or a noble gas. Eleven electron barriers with those metals, seven of them Cr's, were then 0.77 eV off, or 0.43 without Cr on BN, which was 2.2 eV too low. Three more were stopped unfinished.", "properties": {"electron barrier": {"bar": "missed, with an error in a change of substrate of 0.63 eV, against a bar of 0.40 and 1.31 for predicting no change", "least_change_taken_as_resolved": "0.65 eV"}, "hole barrier": {"bar": "missed, with an error in a change of substrate of 0.80 eV, against a bar of 0.40 and 1.71 for predicting no change", "least_change_taken_as_resolved": "0.8 eV"}}, "failed": {"a barrier's change between two metals on one substrate": "an error of 0.44 eV, against a bar of 0.40 and 0.38 for predicting no change", "work of separation": "an error in a change of 1.04 J/m², against a bar of 0.45 and 0.54 for predicting no change"}}, "known_limit": "Against measurements of liquid metals on crystals with a gap, this method's works of separation did worse than predicting no change. They are those of ideal, clean faces, and can be many times the measured ones, above all on diamond, SiC and nitrides. Our DFT code often warns that a k-mesh, which is shifted off Γ, lacks the crystal's symmetry. For 107 bulk crystals with that warning, the HSE06 gaps were within 0.1 eV of VASP's. Its effect on the slabs is untested.", "warnings": ["Nothing tests how far the two crystals would react in time, or whether this interface could be grown. Other faces, endings or oxygen contents can give very different values."], "caution": "Some of these results are doubtful; see the notes after them.", "substrate": {"formula": "ZnSe", "space_group": "F-43m", "lattice_lengths_A": [5.645, 5.645, 5.645], "face": "(111)A", "cells_in_the_ending": 4, "outer_planes_before_relaxing": "Se, Zn₄ at 2.4 Å", "on_the_relaxed_bare_face": "each element's outermost atom lies at a depth of 0.0 Å for Se and 1.5 Å for Zn", "hse06_gap_eV": 2.34, "r2scan_rvv10_gap_without_spin_orbit_coupling_eV": 1.87, "spin_orbit_coupling_included": true, "bare_ionisation_energy_eV": 6.35, "bare_electron_affinity_eV": 4.0}, "film": {"formula": "Rh", "space_group": "Fm-3m", "lattice_lengths_A": [3.795, 3.795, 3.795], "face": "(111)", "cells_in_the_ending": 1, "outer_planes_before_relaxing": "Rh, Rh at 2.2 Å", "note": "The lattice lengths are the unstrained crystal's, and the bare levels the strained film's.", "bare_work_function_eV": 5.24}, "fit": "9 cells of Rh(111) on 4 of ZnSe(111)A, with [01-1] along [10-1], in 55.2 Å² and 110 atoms; the film is strained by −0.8% and −0.8% in the plane and +0.6% along its normal", "values": {"electron_barrier_eV": 1.45, "hole_barrier_eV": 0.9, "work_of_separation_J_per_m2": 1.77, "shortest_distance_across_A": 2.32, "interface_dipole_eV": -0.21}, "standard_errors": {}, "definitions": {"electron_barrier_eV": "The substrate's conduction edge less the Fermi level.", "hole_barrier_eV": "The Fermi level less the substrate's valence edge.", "work_of_separation_J_per_m2": "The energy to part the interface into two relaxed slabs, with the film still strained.", "shortest_distance_across_A": "The shortest distance between an atom of the substrate and one of the film.", "interface_dipole_eV": "How far joining raises the film's levels against the substrate's, from where a common vacuum level puts them."}, "search": ["the learned potential PET-MAD, with D3's dispersion, relaxed 32 placings of 2 pairs of endings, and has a work of separation of 1.85 J/m² for this one", "ZnSe(111)A is made neutral by a partly filled outer plane, and ends, before relaxing and in 4 cells of its face, in Se, Zn₄ at 2.4 Å"], "other_endings": ["in the same DFT with ZnSe ending in Zn₃, Se₄ at 0.8 Å, which ranks 0.18 J/m² behind: electron barrier 0.79 eV, hole barrier 1.55 eV, dipole +1.28 eV and work of separation 1.44 J/m², with a bare ionisation energy of 5.52 eV for ZnSe and Rh–Zn nearest across (its joined cell's furthest atom, of Zn, moved 0.41 Å)"], "bonding": "shortest distance across 2.32 Å (Rh–Se, the film's atom first); contacts within 1.17 times their covalent radii and 0.7 Å of both atoms' shortest: Rh–Se 5.4 per nm² at 2.32 Å, Rh–Zn 21.7 per nm² at 2.59–3.05 Å", "structure": {"cell_A": [[7.983, 0.0, 0.0], [-3.991, 6.913, 0.0], [0.0, 0.0, 48.0]], "symbols": "Se Se Se Zn Zn Zn Zn Se Se Se Se Zn Zn Zn Zn Se Se Se Se Zn Zn Zn Zn Se Se Se Se Zn Zn Zn Zn Se Se Se Se Zn Zn Zn Zn Se Se Se Se Zn Zn Zn Zn Se Se Se Se Zn Zn Zn Zn Se Rh Rh Rh Rh Rh Rh Rh Rh Rh Rh Rh Rh Rh Rh Rh Rh Rh Rh Rh Rh Rh Rh Rh Rh Rh Rh Rh Rh Rh Rh Rh Rh Rh Rh Rh Rh Rh Rh Rh Rh Rh Rh Rh Rh Rh Rh Rh Rh Rh Rh Rh Rh Rh Rh", "substrate_atoms": 56, "positions_from_the_learned_potential_A": [[1.97, 5.79, 7.01], [4.0, 2.27, 7.01], [-1.95, 5.79, 7.02], [4.0, 6.43, 8.04], [5.57, 3.7, 8.04], [4.0, 0.01, 7.99], [2.42, 3.7, 8.04], [0.0, 0.02, 10.41], [-1.98, 3.45, 10.42], [3.99, 0.0, 10.44], [1.98, 3.45, 10.41], [2.02, 1.14, 11.24], [0.0, 4.63, 11.24], [5.97, 1.14, 11.24], [3.99, 4.61, 11.25], [2.0, 1.15, 13.68], [-0.0, 4.61, 13.68], [5.99, 1.15, 13.68], [3.99, 4.61, 13.68], [3.99, 2.3, 14.5], [2.0, 5.76, 14.5], [0.0, 2.3, 14.5], [-2.0, 5.76, 14.5], [3.99, 2.3, 16.94], [2.0, 5.76, 16.94], [0.0, 2.3, 16.94], [-2.0, 5.76, 16.94], [-2.0, 3.46, 17.76], [-0.0, 0.0, 17.76], [2.0, 3.46, 17.76], [3.99, -0.0, 17.76], [-2.0, 3.46, 20.2], [-0.0, 0.0, 20.2], [2.0, 3.46, 20.2], [3.99, -0.0, 20.2], [0.0, 4.61, 21.02], [2.0, 1.15, 21.02], [3.99, 4.61, 21.02], [5.99, 1.15, 21.02], [0.0, 4.61, 23.46], [2.0, 1.15, 23.46], [3.99, 4.61, 23.46], [5.99, 1.15, 23.46], [1.99, 5.76, 24.31], [3.99, 2.3, 24.31], [-1.99, 5.76, 24.31], [0.0, 2.31, 24.14], [1.92, 5.8, 26.74], [4.0, 2.21, 26.73], [-1.91, 5.8, 26.74], [0.0, 2.3, 26.58], [0.01, 0.22, 27.74], [-1.78, 3.36, 27.74], [0.01, 6.91, 27.79], [1.81, 3.34, 27.73], [3.99, 4.6, 28.51], [-1.32, 3.06, 40.99], [-1.32, 4.6, 38.84], [5.33, 3.83, 36.66], [-1.32, 3.06, 34.44], [-1.32, 4.61, 32.28], [5.4, 3.79, 30.15], [0.01, 5.37, 40.99], [0.01, 6.9, 38.84], [-1.33, 6.14, 36.66], [0.0, 5.38, 34.47], [0.0, 6.9, 32.23], [-1.31, 6.14, 30.07], [5.33, 0.76, 40.99], [5.33, 2.29, 38.84], [4.0, 1.53, 36.66], [5.32, 0.76, 34.47], [5.32, 2.29, 32.29], [3.99, 1.51, 30.08], [1.34, 3.06, 40.99], [1.34, 4.6, 38.84], [0.0, 3.83, 36.66], [1.33, 3.06, 34.44], [1.33, 4.61, 32.29], [0.0, 3.84, 30.06], [2.67, 5.37, 40.99], [2.67, 6.9, 38.84], [1.33, 6.14, 36.66], [2.66, 5.37, 34.46], [2.65, 6.91, 32.29], [1.32, 6.14, 30.08], [0.01, 0.76, 40.99], [0.01, 2.29, 38.84], [6.66, 1.53, 36.66], [0.0, 0.77, 34.44], [0.0, 2.3, 32.24], [6.65, 1.52, 30.06], [4.0, 3.06, 40.99], [4.0, 4.6, 38.84], [2.67, 3.83, 36.66], [4.0, 3.06, 34.46], [3.99, 4.6, 32.32], [2.58, 3.79, 30.15], [-2.65, 5.37, 40.99], [-2.65, 6.9, 38.84], [4.0, 6.14, 36.66], [-2.65, 5.37, 34.46], [-2.65, 6.91, 32.29], [4.0, 6.23, 30.15], [2.67, 0.76, 40.99], [2.67, 2.29, 38.84], [1.33, 1.53, 36.66], [2.67, 0.76, 34.47], [2.67, 2.29, 32.29], [1.34, 1.53, 30.06]], "relaxed_positions_A": [[1.97, 5.79, 7.01], [4.0, 2.27, 7.01], [-1.95, 5.79, 7.02], [4.0, 6.43, 8.04], [5.57, 3.7, 8.04], [4.0, 0.01, 7.99], [2.42, 3.7, 8.04], [0.0, 0.02, 10.41], [-1.98, 3.45, 10.42], [3.99, 0.0, 10.44], [1.98, 3.45, 10.41], [2.02, 1.14, 11.24], [0.0, 4.63, 11.24], [5.97, 1.14, 11.24], [3.99, 4.61, 11.25], [2.0, 1.15, 13.68], [0.0, 4.61, 13.68], [5.99, 1.15, 13.68], [3.99, 4.61, 13.68], [3.99, 2.3, 14.5], [2.0, 5.76, 14.5], [0.0, 2.3, 14.5], [-2.0, 5.76, 14.5], [3.99, 2.3, 16.94], [2.0, 5.76, 16.94], [0.0, 2.3, 16.94], [-2.0, 5.76, 16.94], [-2.0, 3.46, 17.76], [0.0, 0.0, 17.76], [2.0, 3.46, 17.76], [3.99, 0.0, 17.76], [-2.0, 3.46, 20.2], [0.0, 0.0, 20.2], [2.0, 3.46, 20.2], [3.99, 0.0, 20.2], [0.0, 4.61, 21.02], [2.0, 1.15, 21.02], [3.99, 4.61, 21.02], [5.99, 1.15, 21.02], [0.0, 4.61, 23.46], [2.0, 1.15, 23.46], [3.99, 4.61, 23.46], [5.99, 1.15, 23.46], [1.99, 5.76, 24.3], [3.99, 2.3, 24.3], [-1.99, 5.76, 24.3], [0.0, 2.3, 24.15], [1.92, 5.8, 26.72], [4.01, 2.2, 26.73], [-1.9, 5.8, 26.73], [0.0, 2.3, 26.6], [0.02, 0.2, 27.73], [-1.79, 3.35, 27.77], [0.01, 6.91, 27.85], [1.84, 3.33, 27.72], [3.99, 4.6, 28.5], [-1.34, 3.07, 41.04], [-1.34, 4.61, 38.89], [5.31, 3.84, 36.71], [-1.35, 3.08, 34.5], [-1.32, 4.61, 32.32], [5.37, 3.81, 30.19], [-0.01, 5.38, 41.04], [-0.01, 6.91, 38.89], [-1.34, 6.15, 36.71], [-0.02, 5.39, 34.52], [0.0, 6.91, 32.28], [-1.32, 6.14, 30.1], [5.32, 0.77, 41.04], [5.31, 2.3, 38.89], [3.98, 1.54, 36.71], [5.3, 0.77, 34.52], [5.32, 2.29, 32.33], [3.99, 1.52, 30.1], [1.32, 3.07, 41.04], [1.32, 4.61, 38.89], [-0.01, 3.84, 36.71], [1.31, 3.07, 34.5], [1.33, 4.61, 32.32], [-0.0, 3.85, 30.1], [2.65, 5.38, 41.04], [2.65, 6.91, 38.89], [1.32, 6.15, 36.71], [2.63, 5.39, 34.51], [2.65, 6.91, 32.32], [1.32, 6.15, 30.11], [-0.01, 0.77, 41.04], [-0.01, 2.3, 38.89], [6.64, 1.54, 36.71], [-0.02, 0.78, 34.5], [0.0, 2.3, 32.29], [6.64, 1.53, 30.1], [3.98, 3.07, 41.04], [3.98, 4.61, 38.89], [2.65, 3.84, 36.71], [3.97, 3.07, 34.51], [3.99, 4.61, 32.37], [2.59, 3.8, 30.17], [-2.67, 5.38, 41.04], [-2.67, 6.91, 38.89], [3.98, 6.15, 36.71], [-2.67, 5.39, 34.51], [-2.65, 6.91, 32.32], [3.99, 6.22, 30.17], [2.65, 0.77, 41.04], [2.65, 2.3, 38.89], [1.32, 1.54, 36.71], [2.65, 0.77, 34.51], [2.66, 2.29, 32.32], [1.34, 1.52, 30.1]], "largest_force_eV_per_A": 0.019}, "notes_on_the_results": {"warnings": ["ZnSe's bare levels, and so the dipole, are those of its partly filled plane, and may be far from a real surface's. So may the line-up, where the crystals hardly bond.", "The joined cell has rearranged, moving an atom of Se in ZnSe by 2.7 Å, and another search could end elsewhere.", "Alone, the slab of ZnSe has rearranged, moving an atom of Se by 2.4 Å. Its bare levels are that slab's, and the work is measured against it."]}, "run_times": ["structure search with the learned potential PET-MAD and D3 (110 atoms): 316 s on 16 vCPUs (AMD EPYC).", "r²SCAN+rVV10 potentials and edges of a bulk crystal in our DFT code (2 atoms): 5 s on 16 vCPUs (Intel Xeon).", "HSE06 band edges of a bulk crystal in our DFT code (2 atoms): 6 s on 16 vCPUs (AMD EPYC).", "r²SCAN+rVV10 relaxation of a slab in our DFT code, 5 runs (54 to 110 atoms): 35 to 213 s each on 16 vCPUs (AMD EPYC).", "r²SCAN+rVV10 single point of a slab in our DFT code, 2 runs (110 atoms): 197 to 241 s each on 60 vCPUs (AMD EPYC, Intel Xeon).", "r²SCAN+rVV10 single point of a slab in our DFT code, 3 runs (54 to 56 atoms): 93 to 147 s each on 16 vCPUs (AMD EPYC)."]}